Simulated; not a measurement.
{"formula": "Ca2TiO4", "space_group": "Pnma", "property": "band gap", "method": {"name": "HSE06, without phonons or spin–orbit coupling, but for the values that name the coupling", "program": "dft", "known_error": "In our tests on 35 oxides of early transition metals to which it gave over 4 eV, HSE06's gap was always wider than the measured one, mostly an edge of absorption, by 1.0 eV on average."}, "notes": ["Coordinates of k are in the reciprocal axes of the conventional cell."], "structure": {"cell": {"a": 11.358, "b": 6.754, "c": 5.39}, "sites": [["Ca", "4a", 0, 0, 0], ["Ca", "4c", 0.2224, 0.25, 0.493], ["Ti", "4c", 0.4038, 0.25, 0.9352], ["O", "4c", 0.0478, 0.25, 0.7152], ["O", "4c", 0.4071, 0.25, 0.2756], ["O", "8d", 0.1633, 0.5397, 0.2803]], "relaxed_in": "r²SCAN", "starting_structure": "a guess, made by putting other elements into another crystal's structure, and relaxing or resizing it with learned potentials"}, "values": {"band_gap_eV": 5.83, "gap_type": "indirect", "valence_top_at": "zone-boundary point k = (0.5, 0, 0.5)", "conduction_bottom_at": "Γ", "least_direct_gap_eV": 6.0, "least_direct_gap_at": "Γ", "band_gap_with_spin_orbit_eV": 5.83}, "ground_state": {"method": "r²SCAN", "program": "dft", "energy_above_hull_meV_per_atom": 0, "band_gap_eV": 4.76, "magnetic_order": "none"}, "notes_on_the_results": {"notes": ["Spin–orbit coupling doesn't change the gap in r²SCAN on this structure, and so is taken not to change HSE06's."]}, "run_times": {"this_property": ["HSE06 single point (28 atoms, 18 k-points): 48 s on 16 vCPUs (AMD EPYC).", "r²SCAN+SOC single point with band energies (28 atoms, 24 k-points, with a search for the band edges): 16 min on 16 vCPUs (Intel Xeon).", "Together these used 4.5 vCPU-hours.", "Of these, the runs added for a study of the band edges with spin–orbit coupling used 4.2 vCPU-hours."]}}